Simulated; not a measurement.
{"property": "segregation of a dopant, solute or vacancy to a planar fault", "host": "RuAl", "host_structure": "B2", "fault": "top of the slip by [0 0 1] on (1 1 0)", "guest": "Cu on a site of Ru", "series": ["Guests on sites of Ru at the top of the slip by [0 0 1] on (1 1 0) in B2 RuAl"], "definition": "A segregation energy is that of the cell with the guest at a site, less that with it at the reference, 9.5 Å from the fault's middle. A negative one means that the fault binds the guest. The crystal has slipped by 0.50 of the vector, where its energy is highest, so a negative one lowers the barrier to slip.", "method": "r²SCAN, with plane waves and PAW, in a fixed periodic cell of 120 sites, in which the faults lie 21 Å apart and the guest 8.4 Å from its images. The learned potential PET-MAD, which knows no charge, relaxed 15 starts, with the guest or its neighbours pushed off each site. r²SCAN relaxed every atom, from each ideal site, keeping each start's symmetry, with each atomic plane's centre held sideways. The plane waves faded out smoothly about a cutoff of 450 eV, with Gaussian smearing of 0.2 eV, and energies are taken to zero width. It was relaxed on 3×3×1 k-points, and its energy is on 9×8×3. The DFT code's search for lower electronic states ran on each final structure, on the coarser mesh, and included magnetic ones. PBEsol and RPBE repeated the main sites as single points on r²SCAN's structures, at 360 and 360 eV. The structures were scaled by 0.998 for PBEsol and 1.013 for RPBE, which brings the pure host to that functional's own volume. There is no spin–orbit coupling, and no vibration or temperature. Neighbours are listed out to 3.15 Å, or to 1.22 times the nearest one's distance if that is more.", "known_errors": "These segregation energies haven't been checked against measurements. Wider or longer cells, or denser k-meshes, moved the energies of ten substitutional solutes in nonmagnetic elemental metals by 0.005 eV (5%) on average, and at most by 0.02. Larger cells weren't tried in compounds. A search with three times the starts and no symmetry changed one of 13 cases drawn at random, none of them an interstitial, by over 0.01 eV. That was Ni in TiN, by 0.06, which can leave its site in several directions. A metal's expansion is an estimate, corrected by the finer mesh's stress and a guessed stiffness, and can differ by 0.05 Å from its relaxed structure's.", "doubts": ["Some of these results are doubtful; see the notes after them."], "segregation_energy_on_the_site_nearest_the_fault's_middle_eV": {"r2SCAN": 0.299, "PBEsol": 0.065, "RPBE": 0.081}, "agreement": "The methods agree on the sign. They span 0.234, or 158% of their mean size.", "lowest_site_near_the_fault": {"height_ang": -5.26, "segregation_energy_eV": {"r2SCAN": -0.017, "PBEsol": 0.016, "RPBE": 0.011}}, "sites": [{"height_ang": -0.91, "segregation_energy_eV": {"r2SCAN": 0.299, "PBEsol": 0.065, "RPBE": 0.081}, "r2SCAN": {"without_the_guest": {"neighbours_ang": "1 Al at 2.441, 4 Al at 2.602, 2 Al at 2.675, 2 Ru at 2.983, 2 Ru at 3.102", "bader_charge_e": -1.7, "moment_muB": 0.39}, "neighbours_ang": "1 Al at 2.494, 5 Al at 2.616, 1 Al at 2.621, 2 Ru at 2.975, 2 Ru at 2.982", "move_off_the_site_ang": 0.14, "bader_charge_e": -0.68, "moment_muB": -0.0, "segregation_on_the_coarser_mesh_eV": 0.354}}, {"height_ang": -3.19, "segregation_energy_eV": {"r2SCAN": 0.296, "PBEsol": 0.191, "RPBE": 0.212}, "r2SCAN": {"without_the_guest": {"neighbours_ang": "2 Al at 2.470, 6 Al at 2.583, 2 Ru at 2.954, 2 Ru at 2.983, 2 Ru at 3.102", "bader_charge_e": -2.39, "moment_muB": 0.03}, "neighbours_ang": "2 Al at 2.521, 2 Al at 2.614, 2 Al at 2.630, 2 Al at 2.635, 2 Ru at 2.860, 2 Ru at 2.934, 2 Ru at 3.117", "move_off_the_site_ang": 0.06, "bader_charge_e": -0.85, "moment_muB": 0.0, "segregation_on_the_coarser_mesh_eV": 0.295}}, {"height_ang": -5.26, "segregation_energy_eV": {"r2SCAN": -0.017, "PBEsol": 0.016, "RPBE": 0.011}, "r2SCAN": {"without_the_guest": {"neighbours_ang": "6 Al at 2.585, 2 Al at 2.595, 2 Ru at 2.954, 2 Ru at 2.983, 2 Ru at 3.007", "bader_charge_e": -2.11, "moment_muB": -0.01}, "neighbours_ang": "6 Al at 2.646, 2 Al at 2.657, 2 Ru at 2.888, 2 Ru at 2.926, 2 Ru at 2.957", "move_off_the_site_ang": 0.0, "bader_charge_e": -0.67, "moment_muB": 0.0, "segregation_on_the_coarser_mesh_eV": -0.027}}, {"height_ang": -7.4, "segregation_energy_eV": {"r2SCAN": -0.047}, "r2SCAN": {"without_the_guest": {"neighbours_ang": "4 Al at 2.580, 4 Al at 2.584, 2 Ru at 2.969, 2 Ru at 2.983, 2 Ru at 3.007", "bader_charge_e": -2.14, "moment_muB": -0.01}, "neighbours_ang": "4 Al at 2.633, 4 Al at 2.638, 2 Ru at 2.918, 2 Ru at 2.927, 2 Ru at 2.955", "move_off_the_site_ang": 0.0, "bader_charge_e": -0.72, "moment_muB": -0.0, "segregation_on_the_coarser_mesh_eV": -0.064}}, {"height_ang": -9.49, "role": "the reference", "stands_at_eV": 0.0, "r2SCAN": {"without_the_guest": {"neighbours_ang": "6 Al at 2.583, 2 Al at 2.592, 2 Ru at 2.969, 2 Ru at 2.983, 2 Ru at 2.992", "bader_charge_e": -2.1, "moment_muB": 0.01}, "neighbours_ang": "2 Al at 2.631, 4 Al at 2.635, 2 Al at 2.646, 2 Ru at 2.915, 2 Ru at 2.930, 2 Ru at 2.949", "move_off_the_site_ang": 0.0, "bader_charge_e": -0.71, "moment_muB": 0.0}}], "clean_fault_r2SCAN": {"energy_mJ_per_m2": 1130, "expansion_along_the_normal_ang": 0.31, "volume_for_each_site_ang3": 13.47}, "perfect_crystal_r2SCAN": {"space_group": "Pm-3m (221)", "unstrained_cell_to_which_the_indices_refer": {"a_ang": 2.983, "b_ang": 2.983, "c_ang": 2.983, "alpha": 90.0, "beta": 90.0, "gamma": 90.0}, "bulk_modulus_at_fixed_shape_and_sites_GPa": 220}, "structures_r2SCAN": {"about": "The atoms are those nearest the guest, in Å from it, with z along the fault's normal.", "cell_ang": [[0.0, 8.438, 0.0], [-8.95, 0.0, 0.0], [-1.492, 0.0, 21.407]], "at_a_height_of_-0.91_ang": ["Cu 0.000 0.000 0.000", "Al -0.004 0.000 2.494", "Al 1.506 -2.131 -0.147", "Al 1.506 2.131 -0.147", "Al 1.540 0.000 -2.116", "Al -1.512 -2.131 -0.150", "Al -1.512 2.131 -0.150", "Al -1.544 0.000 -2.118", "Ru -0.002 -2.091 -2.116", "Ru -0.002 2.091 -2.116", "Ru 2.977 0.000 0.142", "Ru -2.981 0.000 0.139", "Ru -1.532 -2.129 2.297", "Ru -1.532 2.129 2.297", "Ru 1.530 -2.130 2.301", "Ru 1.530 2.130 2.301", "Al 2.989 0.000 2.579", "Al -2.996 0.000 2.576", "Ru -0.002 0.000 -4.185", "Ru -0.005 4.219 0.157", "Ru 2.974 -2.112 -2.127", "Ru 2.974 2.112 -2.127", "Ru -2.978 -2.111 -2.129", "Ru -2.978 2.111 -2.129", "Ru 1.477 0.000 4.524", "Ru -1.484 0.000 4.523"], "at_the_reference": ["Cu 0.000 0.000 0.000", "Al -1.518 0.000 -2.148", "Al 1.521 0.000 -2.148", "Al -1.516 -2.155 -0.020", "Al -1.516 2.155 -0.020", "Al 1.519 -2.154 -0.020", "Al 1.519 2.154 -0.020", "Al -1.520 0.000 2.165", "Al 1.523 0.000 2.163", "Ru 0.001 -2.071 2.051", "Ru 0.001 2.071 2.051", "Ru -2.928 0.000 0.001", "Ru 2.932 0.000 0.000", "Ru 0.002 -2.078 -2.092", "Ru 0.002 2.078 -2.092", "Ru -2.979 -2.109 2.082", "Ru -2.979 2.109 2.082", "Ru 2.982 -2.109 2.081", "Ru 2.982 2.109 2.081", "Ru 0.001 0.000 -4.206", "Ru 0.002 4.219 -0.002", "Ru -2.979 -2.109 -2.125", "Ru -2.979 2.109 -2.125", "Ru 0.002 0.000 4.224", "Ru 2.981 -2.109 -2.125", "Ru 2.981 2.109 -2.125"]}, "notes_on_the_results": {"doubts": ["The two farthest sites differ by 0.047 eV, or 16% of the largest energy near the fault, so the reference is that uncertain.", "r²SCAN gave the host's atoms moments of up to 0.41 μB, though it isn't a magnet, and magnetised the fault even without a guest. It tends to overstate metals' magnetism.", "This is the straight path's top. Without a guest, a path that relaxes sideways is 9% lower in r²SCAN."]}, "run_times": ["r²SCAN relaxation of the perfect crystal, in the DFT code (2 atoms): 15 s on 8 vCPUs (AMD EPYC).", "r²SCAN single points of the perfect crystal, in the DFT code (20 atoms): 61 s on 8 vCPUs (AMD EPYC).", "r²SCAN relaxations and single points along a slip, in the DFT code (20 atoms): 681 s on 16 vCPUs (AMD EPYC).", "a search of a guest's sites and forms on the learned potential PET-MAD (120 atoms): 59 s on 16 vCPUs (AMD EPYC).", "r²SCAN runs of the wide cell without a guest, in the DFT code, 2 runs (120 atoms): 187 to 501 s each on 16 vCPUs (Intel Xeon, Intel Xeon 6975P-C).", "r²SCAN relaxation and single point of a guest at one site, in the DFT code, 5 runs (120 atoms): 2,402 to 4,714 s each on 32 vCPUs (AMD EPYC 9755, Intel Xeon).", "PBEsol search for the perfect crystal's volume, in the DFT code (2 atoms): 6 s on 8 vCPUs (AMD EPYC).", "PBEsol single points on r²SCAN's structures, in the DFT code, 3 runs (120 atoms): 582 to 663 s each on 32 vCPUs (AMD EPYC 9755, Intel Xeon).", "PBEsol single points on r²SCAN's structures, in the DFT code (120 atoms): 28 s on one H100.", "RPBE search for the perfect crystal's volume, in the DFT code (2 atoms): 9 s on 8 vCPUs (AMD EPYC).", "RPBE single points on r²SCAN's structures, in the DFT code, 4 runs (120 atoms): 567 to 1,049 s each on 32 vCPUs (AMD EPYC 9755, Intel Xeon)."]}